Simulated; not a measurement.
{"formula": "Fr4OsO4", "space_group": "I4/m", "property": "effective masses", "method": {"name": "r²SCAN+rVV10 without spin–orbit coupling or phonons, as the bare bands' conductivity masses, averaged over each edge's carriers at 300 K", "program": "The DFT code and BoltzTraP2 26.3.1"}, "notes": ["A carrier's mass is the harmonic mean over directions.", "The distance to the next band is the least at one k-point, among the states within 0.1 eV of the edge.", "The masses are averaged over magnetic domains.", "Spin–orbit coupling on its heavy atoms can change the masses markedly.", "The moments are held in their order, which a real crystal may have lost at 300 K. Another order, even of nearly the same energy, can halve or double a heavy mass.", "The remaining notes are on the crystal's structure and ground state.", "Nearly all the compounds of Fr from which the hull is built are copies of like elements' compounds, so a missing competing phase is likelier than usual.", "Without a U, the gap in r²SCAN+rVV10 of a compound with moments on an open d shell can be several times too narrow.", "With spin–orbit coupling a gap in r²SCAN+rVV10 is usually too narrow, so it needn't be nearer the real one than the gap without.", "The magnetic orders were compared without spin–orbit coupling, which is strong on Os, and can change which is lowest.", "r²SCAN+rVV10 can choose the wrong magnetic order, or give one to a crystal that really has none."], "caution": "Some of these results are doubtful; see the notes after them.", "structure": {"cell": {"a": 8.749, "c": 6.001}, "sites": [["Fr", "8h", 0.2025, 0.3958, 0], ["Os", "2a", 0, 0, 0], ["O", "8h", 0.0673, 0.7936, 0]], "relaxed_in": "r²SCAN+rVV10", "starting_structure": "a guess, made by putting other elements into another crystal's structure, with its cell estimated from like compounds, by learned potentials and a fit to DFT's volumes"}, "values": {"electron_mass_mₑ": 9.7, "electron_masses_by_direction_mₑ": {"in the ab plane": 7.0, "along c": 46}, "electron_density_of_states_mass_mₑ": 10, "effective_density_of_conduction_states_at_300_K_per_cm3": 8e+20, "distance_to_the_next_conduction_band_of_its_spin_eV": 0.54, "hole_mass_mₑ": 19, "hole_masses_by_direction_mₑ": {"in the ab plane": 17, "along c": 22}, "hole_density_of_states_mass_mₑ": 14, "effective_density_of_valence_states_at_300_K_per_cm3": 1.3e+21, "distance_to_the_next_valence_band_of_its_spin_eV": 0.0}, "ground_state": {"method": "r²SCAN+rVV10", "program": "dft", "energy_above_hull_meV_per_atom": 0, "magnetic_order": "antiferromagnetic"}, "notes_on_the_results": {"notes": ["The gap of these bands, 0.98 eV, is well under HSE06's, 2.16, so their edges may be other states than the real ones, or have other shapes.", "The magnetic cell is twice as large as the crystal's primitive cell. That folds the bands, so the next band can be the same one, brought from another wavevector."], "on_the_method": {"known_error": "We have no test on magnets or on bands as narrow as its electrons' and holes', whose masses depend strongly on the functional, and whose real carriers often hop as small polarons."}}, "run_times": {"this_property": ["r²SCAN+rVV10 single point with band energies, 5 runs (18 atoms, 108 k-points, spin-polarised): from 84 s (bands at 1 k-point) to 5.3 min (bands at 320 k-points) on 16 vCPUs (Intel Xeon), summing to 18 min.", "BoltzTraP2, band interpolation and Boltzmann transport (18 atoms, 6 bands, 324 irreducible k-points): 4 s on 4 vCPUs (Intel Xeon).", "Together these used 4.9 vCPU-hours."]}}